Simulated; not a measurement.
{"series": "Pt clusters on bare TaC(100)", "what_changes": "the number of atoms", "about": "These values are gathered from the members' own records, and the series may have further members that aren't given here. A pair of members is compared in the methods that have both. The methods disagree on it if two put it in opposite orders, each by more than any stated margin, and it's otherwise too close to tell if one is within that margin. Signs are counted likewise. A percentage is null where the mean size is within the margin. Agreement between methods doesn't show that they're right.", "quantities": [{"quantity": "heaped less flat, for the whole cluster (positive if flat is lower), in eV", "methods_and_checks": ["Slab DFT in our DFT code, on the lowest flat and heaped clusters that a search with learned potentials and DFT found. Each semilocal method relaxed those, and any hybrid's or VASP's values are single points. A positive binding is a gain. One that breaks or much stretches a bond of the slab counts as reacted, and is used only where no other was found, or where most clusters react. A cluster is heaped if an atom sits on top of others, or stands over 1.2 Å above one and clearly further from the slab, so an upright one counts. Any other is called flat, and can be tilted, puckered or even three-dimensional. Either may be a saddle. This method missed our own marks against measurements. In r²SCAN+rVV10, dimers' binding on metals had a median error of 47% (0.09 eV; always guessing the measured median gives 34%), too strong in 6 of 14, with the right sign in 10 of 11 changes over 0.1 eV. Lone atoms' binding, nearly all on metals, had a median error of 26% (0.53 eV; always guessing the measured median gives 15%), too strong in 21 of 26, with the right sign in 48 of 62 changes over 0.1 eV. Whether the flat cluster of six is the lower gave the observed wetting in 50 of 59 pairs, and wrongly said 'wets' in 9 and 'does not wet' in 0, while guessing that metals alone are wetted gets 50. No nitride, silica or passivated face was among these. The search can miss a form's lowest cluster, and the slab, its mesh or a sheet's cell can be too small. A search of twice the effort from another seed, on 25 random pairs whose surface mostly stays intact, ended over 0.1 eV lower for 8 of 129 structures and as much higher for 1 (by at most 1.2 eV, or 11% of that one's binding against free atoms). It found 6 forms that the first hadn't, and missed 3. With a denser mesh (and a metal one layer thicker) or a wider sheet, the binding per atom of 12 clusters of four against free atoms moved by at most 0.09 eV (2%). Heaped less flat moved by at most 0.11 eV (10% of its mean size), but for one case whose new search missed the lowest heap, by 2.0 eV."], "members": [{"member": "2 atoms", "note": "Its own record lists doubts.", "r²SCAN+rVV10": 1.85, "RPBE": 1.17, "PBEsol": 1.96}, {"member": "3 atoms", "note": "Its own record lists doubts.", "r²SCAN+rVV10": 0.52, "RPBE": 0.11, "PBEsol": 0.63}, {"member": "4 atoms", "note": "Its own record lists doubts.", "r²SCAN+rVV10": 0.03, "RPBE": -0.18, "PBEsol": 0.13}, {"member": "5 atoms", "note": "Its own record lists doubts.", "r²SCAN+rVV10": -0.28, "RPBE": -0.47, "PBEsol": -0.2}, {"member": "6 atoms", "note": "Its own record lists doubts.", "r²SCAN+rVV10": -0.22, "RPBE": -0.43, "PBEsol": -0.1}], "agreement": {"margin": 0.05, "all methods": {"on_each_member's_sign": {"agree": 4, "disagree": 1}, "on_each_pair's_order": {"agree": 9, "disagree": 0, "too_close_to_tell": 1}}, "RPBE against r²SCAN+rVV10": {"on_each_member's_sign": {"agree": 4, "disagree": 0, "too_close_to_tell": 1}, "on_each_pair's_order": {"agree": 9, "disagree": 0, "too_close_to_tell": 1}, "mean_difference": -0.34, "mean_absolute_difference_as_percent_of_the_mean_size": 58.6, "mean_absolute_difference_in_changes_between_members_as_percent_of_their_mean_size": 23.6}, "PBEsol against r²SCAN+rVV10": {"on_each_member's_sign": {"agree": 4, "disagree": 0, "too_close_to_tell": 1}, "on_each_pair's_order": {"agree": 10, "disagree": 0}, "mean_difference": 0.104, "mean_absolute_difference_as_percent_of_the_mean_size": 17.9, "mean_absolute_difference_in_changes_between_members_as_percent_of_their_mean_size": 1.8}}}, {"quantity": "binding of the last atom, against a lone adatom, in eV", "methods_and_checks": ["Slab DFT in our DFT code, on the lowest flat and heaped clusters that a search with learned potentials and DFT found. Each semilocal method relaxed those, and any hybrid's or VASP's values are single points. A positive binding is a gain. One that breaks or much stretches a bond of the slab counts as reacted, and is used only where no other was found, or where most clusters react. A cluster is heaped if an atom sits on top of others, or stands over 1.2 Å above one and clearly further from the slab, so an upright one counts. Any other is called flat, and can be tilted, puckered or even three-dimensional. Either may be a saddle. This method missed our own marks against measurements. In r²SCAN+rVV10, dimers' binding on metals had a median error of 47% (0.09 eV; always guessing the measured median gives 34%), too strong in 6 of 14, with the right sign in 10 of 11 changes over 0.1 eV. Lone atoms' binding, nearly all on metals, had a median error of 26% (0.53 eV; always guessing the measured median gives 15%), too strong in 21 of 26, with the right sign in 48 of 62 changes over 0.1 eV. Whether the flat cluster of six is the lower gave the observed wetting in 50 of 59 pairs, and wrongly said 'wets' in 9 and 'does not wet' in 0, while guessing that metals alone are wetted gets 50. No nitride, silica or passivated face was among these. The search can miss a form's lowest cluster, and the slab, its mesh or a sheet's cell can be too small. A search of twice the effort from another seed, on 25 random pairs whose surface mostly stays intact, ended over 0.1 eV lower for 8 of 129 structures and as much higher for 1 (by at most 1.2 eV, or 11% of that one's binding against free atoms). It found 6 forms that the first hadn't, and missed 3. With a denser mesh (and a metal one layer thicker) or a wider sheet, the binding per atom of 12 clusters of four against free atoms moved by at most 0.09 eV (2%). Heaped less flat moved by at most 0.11 eV (10% of its mean size), but for one case whose new search missed the lowest heap, by 2.0 eV."], "members": [{"member": "2 atoms", "note": "Its own record lists doubts.", "r²SCAN+rVV10": 0.7, "RPBE": 0.5, "PBEsol": 0.76}, {"member": "3 atoms", "note": "Its own record lists doubts.", "r²SCAN+rVV10": 0.7, "RPBE": 0.52, "PBEsol": 0.74}, {"member": "4 atoms", "note": "Its own record lists doubts.", "r²SCAN+rVV10": 0.65, "RPBE": 0.64, "PBEsol": 0.65}, {"member": "5 atoms", "note": "Its own record lists doubts.", "r²SCAN+rVV10": 0.84, "RPBE": 0.58, "PBEsol": 0.87}, {"member": "6 atoms", "note": "Its own record lists doubts.", "r²SCAN+rVV10": 0.67, "RPBE": 0.44, "PBEsol": 0.68}], "agreement": {"margin": 0.05, "all methods": {"on_each_member's_sign": {"agree": 5, "disagree": 0}, "on_each_pair's_order": {"agree": 3, "disagree": 3, "too_close_to_tell": 4}}, "RPBE against r²SCAN+rVV10": {"on_each_member's_sign": {"agree": 5, "disagree": 0}, "on_each_pair's_order": {"agree": 3, "disagree": 1, "too_close_to_tell": 6}, "mean_difference": -0.176, "mean_absolute_difference_as_percent_of_the_mean_size": 24.7, "mean_absolute_difference_in_changes_between_members_as_percent_of_their_mean_size": 134.1}, "PBEsol against r²SCAN+rVV10": {"on_each_member's_sign": {"agree": 5, "disagree": 0}, "on_each_pair's_order": {"agree": 4, "disagree": 0, "too_close_to_tell": 6}, "mean_difference": 0.028, "mean_absolute_difference_as_percent_of_the_mean_size": 3.9, "mean_absolute_difference_in_changes_between_members_as_percent_of_their_mean_size": 36.6}}}, {"quantity": "energy per atom over the bulk metal, in eV", "methods_and_checks": ["Slab DFT in our DFT code, on the lowest flat and heaped clusters that a search with learned potentials and DFT found. Each semilocal method relaxed those, and any hybrid's or VASP's values are single points. A positive binding is a gain. One that breaks or much stretches a bond of the slab counts as reacted, and is used only where no other was found, or where most clusters react. A cluster is heaped if an atom sits on top of others, or stands over 1.2 Å above one and clearly further from the slab, so an upright one counts. Any other is called flat, and can be tilted, puckered or even three-dimensional. Either may be a saddle. This method missed our own marks against measurements. In r²SCAN+rVV10, dimers' binding on metals had a median error of 47% (0.09 eV; always guessing the measured median gives 34%), too strong in 6 of 14, with the right sign in 10 of 11 changes over 0.1 eV. Lone atoms' binding, nearly all on metals, had a median error of 26% (0.53 eV; always guessing the measured median gives 15%), too strong in 21 of 26, with the right sign in 48 of 62 changes over 0.1 eV. Whether the flat cluster of six is the lower gave the observed wetting in 50 of 59 pairs, and wrongly said 'wets' in 9 and 'does not wet' in 0, while guessing that metals alone are wetted gets 50. No nitride, silica or passivated face was among these. The search can miss a form's lowest cluster, and the slab, its mesh or a sheet's cell can be too small. A search of twice the effort from another seed, on 25 random pairs whose surface mostly stays intact, ended over 0.1 eV lower for 8 of 129 structures and as much higher for 1 (by at most 1.2 eV, or 11% of that one's binding against free atoms). It found 6 forms that the first hadn't, and missed 3. With a denser mesh (and a metal one layer thicker) or a wider sheet, the binding per atom of 12 clusters of four against free atoms moved by at most 0.09 eV (2%). Heaped less flat moved by at most 0.11 eV (10% of its mean size), but for one case whose new search missed the lowest heap, by 2.0 eV."], "members": [{"member": "2 atoms", "note": "Its own record lists doubts.", "r²SCAN+rVV10": 0.69, "RPBE": 0.43, "PBEsol": 0.64}, {"member": "3 atoms", "note": "Its own record lists doubts.", "r²SCAN+rVV10": 0.57, "RPBE": 0.34, "PBEsol": 0.52}, {"member": "4 atoms", "note": "Its own record lists doubts.", "r²SCAN+rVV10": 0.53, "RPBE": 0.26, "PBEsol": 0.48}, {"member": "5 atoms", "note": "Its own record lists doubts.", "r²SCAN+rVV10": 0.46, "RPBE": 0.23, "PBEsol": 0.41}, {"member": "6 atoms", "note": "Its own record lists doubts.", "r²SCAN+rVV10": 0.45, "RPBE": 0.23, "PBEsol": 0.4}], "agreement": {"margin": 0.04, "all methods": {"on_each_member's_sign": {"agree": 5, "disagree": 0}, "on_each_pair's_order": {"agree": 6, "disagree": 0, "too_close_to_tell": 4}}, "RPBE against r²SCAN+rVV10": {"on_each_member's_sign": {"agree": 5, "disagree": 0}, "on_each_pair's_order": {"agree": 6, "disagree": 0, "too_close_to_tell": 4}, "mean_difference": -0.242, "mean_absolute_difference_as_percent_of_the_mean_size": 44.8, "mean_absolute_difference_in_changes_between_members_as_percent_of_their_mean_size": 22.0}, "PBEsol against r²SCAN+rVV10": {"on_each_member's_sign": {"agree": 5, "disagree": 0}, "on_each_pair's_order": {"agree": 8, "disagree": 0, "too_close_to_tell": 2}, "mean_difference": -0.05, "mean_absolute_difference_as_percent_of_the_mean_size": 9.3, "mean_absolute_difference_in_changes_between_members_as_percent_of_their_mean_size": 0.0}}}]}